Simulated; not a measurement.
{"material": "P6₃/mmc CuS(0001) on P2₁ Te₂O₅(001)", "family": "metals on semiconductors and insulators", "design": {"substrate": "Te2O5", "film": "CuS", "fit": 1}, "method": "One abrupt interface between two stoichiometric slabs in vacuum, at 0 K, with the film strained to the substrate. Indices are on the axes of each space group's standard setting. Each crystal was relaxed beforehand in r²SCAN+rVV10 in VASP. The learned potential PET-MAD ranked its faces and endings, and with D3 chose the arrangement, and but for magnetic metals and some other magnets set the film's thinning and inner displacements and each slab's far face, which DFT holds as they are. r²SCAN+rVV10 in our DFT code (PAW, 480 eV, dipole correction) relaxed up to 6 Å on each side of the interface, and the same atoms of each slab alone, for up to three pairs of endings. The values are those of the pair whose joined cell has the lowest energy in that DFT, once their unlike far faces are allowed for. The joined cells have the same atoms, and what one far face costs more than another is taken from single points of the same method, on slabs as wide as one repeat of the ending, which have those far faces, as the potential relaxed them, under the same top. Band edges are those of the unstrained bulk crystals in HSE06, plus any spin–orbit shift, lined up by the atoms' potentials in each slab's middle, and followed to the interface along any field there. The spin–orbit shifts of Te₂O₅ are from r²SCAN in VASP.", "check_against_measurements": {"summary": "The barriers were compared with published measurements on 249 pairs, whatever face was measured and with a pair's two barriers related by its measured gap, and were 0.45 eV off for electrons and 0.53 for holes (root mean square), with the largest misses on wide gaps. Their differences between two substrates under one metal beat predicting none, though for electrons only narrowly without the gaps of over 5 eV, but those between two metals on one substrate didn't: they were 0.44 eV off against 0.38, though 70% of those measured at 0.2 eV or more had the right sign. The works were compared with those of 62 pairs, mostly from liquid drops on ceramics or glass and then raised by 28% (the median by which the solid metals' calculated surface energies exceed their liquids' measured surface tensions), and were 0.76 J/m² too high on average, most of all on nitrides, SiC and diamond, and their differences were worse than predicting none (1.04 against 0.54 J/m²). The dipole is unchecked. Where two metals' barriers were calculated to differ by 0.65 eV or more, the measured difference was typically a third of that, so a ranking of metals is the calculation's, and may not hold in real contacts. The 25 electron barriers that were calculated at 0.6 eV or less, with 1.5 eV or more for holes, were 0.5 eV too low on average. About a fifth of the library was added after this comparison: most of its magnets, ordered alloys and semimetals, every crystal of over 24 atoms, and those with Pr, Nd or a noble gas. Eleven electron barriers with those metals, seven of them Cr's, were then 0.77 eV off, or 0.43 without Cr on BN, which was 2.2 eV too low. Three more were stopped unfinished.", "properties": {"electron barrier": {"bar": "missed, with an error in a change of substrate of 0.63 eV, against a bar of 0.40 and 1.31 for predicting no change", "least_change_taken_as_resolved": "0.65 eV"}, "hole barrier": {"bar": "missed, with an error in a change of substrate of 0.80 eV, against a bar of 0.40 and 1.71 for predicting no change", "least_change_taken_as_resolved": "0.8 eV"}}, "failed": {"a barrier's change between two metals on one substrate": "an error of 0.44 eV, against a bar of 0.40 and 0.38 for predicting no change", "work of separation": "an error in a change of 1.04 J/m², against a bar of 0.45 and 0.54 for predicting no change"}}, "known_limit": "Against measurements of liquid metals on crystals with a gap, this method's works of separation did worse than predicting no change. They are those of ideal, clean faces, and can be many times the measured ones, above all on diamond, SiC and nitrides.", "warnings": ["Nothing tests how far the two crystals would react in time, or whether this interface could be grown. Other faces, endings or oxygen contents can give very different values."], "caution": "Some of these results are doubtful; see the notes after them.", "substrate": {"formula": "Te2O5", "space_group": "P2_1", "lattice_lengths_A": [5.371, 4.681, 7.903], "face": "(001)", "cells_in_the_ending": 1, "outer_planes_before_relaxing": "O, Te at 0.8 Å, O₂ at 2.1 Å, O₂ at 3.0 Å (the cut goes through a plane of O₂, and leaves it partly filled, with O)", "on_the_relaxed_bare_face": "each element's outermost atom lies at a depth of 0.0 Å for O and 0.8 Å for Te", "hse06_gap_eV": 3.33, "r2scan_rvv10_gap_without_spin_orbit_coupling_eV": 2.56, "spin_orbit_coupling_included": true, "bare_ionisation_energy_eV": 8.27, "bare_electron_affinity_eV": 4.94}, "film": {"formula": "CuS", "space_group": "P6_3/mmc", "lattice_lengths_A": [3.755, 3.755, 16.253], "face": "(0001)", "cells_in_the_ending": 1, "outer_planes_before_relaxing": "CuS, Cu at 2.3 Å", "on_the_relaxed_bare_face": "each element's outermost atom lies at a depth of 0.0 Å for Cu and 0.3 Å for S", "note": "The lattice lengths are the unstrained crystal's, and the bare levels the strained film's.", "bare_work_function_eV": 4.82}, "fit": "9 cells of CuS(0001) on 4 of Te₂O₅(001), with [2-1-10] along [100], in 100.6 Å² and 276 atoms; the film is strained by −4.0% and −4.7% in the plane and +2.1% along its normal", "values": {"electron_barrier_eV": 0.24, "hole_barrier_eV": 3.09, "work_of_separation_J_per_m2": 0.53, "shortest_distance_across_A": 1.99, "interface_dipole_eV": -0.36}, "standard_errors": {"electron_barrier_eV": 0.2, "hole_barrier_eV": 0.2, "interface_dipole_eV": 0.2}, "definitions": {"electron_barrier_eV": "The substrate's conduction edge less the Fermi level.", "hole_barrier_eV": "The Fermi level less the substrate's valence edge.", "work_of_separation_J_per_m2": "The energy to part the interface into two relaxed slabs, with the film still strained.", "shortest_distance_across_A": "The shortest distance between an atom of the substrate and one of the film.", "interface_dipole_eV": "How far joining raises the film's levels against the substrate's, from where a common vacuum level puts them.", "standard_errors": "Rough allowances for tied endings, a field in a slab, charge in r²SCAN's bands or a semimetal's gap on the k-mesh. They aren't statistical, and leave out the method's own error."}, "search": ["the learned potential PET-MAD, with D3's dispersion, relaxed 32 placings of 2 pairs of endings, and has a work of separation of 0.77 J/m² for this one", "Te₂O₅ ends, before relaxing and in one cell of its face, in O, Te at 0.8 Å, O₂ at 2.1 Å, O₂ at 3.0 Å (the cut goes through a plane of O₂, and leaves it partly filled, with O)", "CuS ends, before relaxing and in one cell of its face, in CuS, Cu at 2.3 Å"], "other_endings": null, "bonding": "shortest distance across 1.99 Å (Cu–O, the film's atom first); contacts within 1.17 times their covalent radii and 0.7 Å of both atoms' shortest: Cu–O 4.0 per nm² at 1.99–2.04 Å", "structure": {"cell_A": [[0.0, 10.741, 0.0], [-9.362, -5.371, 0.0], [0.0, 0.0, 53.76]], "symbols": "O Te O O O O Te Te O O O O Te O O Te O O O O Te Te O O O O Te O O Te O O O O Te Te O O O O Te O O Te O O O O Te Te O O O O Te O O Te O O O O Te Te O O O O Te O O Te O O O O Te Te O O O O Te O O Te O O O O Te Te O O O O Te O O Te O O O O Te Te O O O O Te O O Te O O O O Te Te O O O O Te O O Te O O O O Te Te O O O O Te O O Te O O O O Te Te O O O O Te O O Te O O O O Te Te O O O O Te O Cu S S Cu Cu S Cu S S Cu Cu S Cu S S Cu Cu S Cu S S Cu Cu S Cu S S Cu Cu S Cu S S Cu Cu S Cu S S Cu Cu S Cu S S Cu Cu S Cu S S Cu Cu S Cu S S Cu Cu S Cu S S Cu Cu S Cu S S Cu Cu S Cu S S Cu Cu S Cu S S Cu Cu S Cu S S Cu Cu S Cu S S Cu Cu S Cu S S Cu Cu S Cu S S Cu Cu S", "substrate_atoms": 168, "positions_from_the_learned_potential_A": [[-2.92, 0.84, 7.03], [-4.41, 1.3, 7.91], [-3.73, 2.68, 9.14], [-4.26, 5.3, 9.29], [-1.68, 1.24, 10.11], [-1.61, 3.91, 10.15], [-2.85, 2.62, 10.82], [-0.53, 5.28, 10.97], [-3.95, 3.98, 11.64], [-4.0, 1.3, 11.67], [-1.89, 2.54, 12.48], [-1.36, 5.24, 12.66], [-2.33, 1.25, 13.84], [-0.69, 1.57, 14.68], [-3.03, 2.97, 14.78], [-4.67, 3.29, 15.61], [-3.7, 4.67, 16.79], [-4.24, 2.01, 16.98], [-1.62, 3.3, 17.78], [-1.63, 0.62, 17.81], [-2.85, 4.66, 18.45], [-0.5, 1.94, 18.64], [-3.97, 0.62, 19.27], [-3.96, 3.31, 19.31], [-1.9, 4.59, 20.11], [-1.36, 1.94, 20.29], [-2.33, 3.32, 21.47], [-0.69, 3.63, 22.31], [-3.03, 5.04, 22.4], [-4.67, 5.35, 23.24], [-3.72, 1.37, 24.49], [-4.23, 4.07, 24.62], [-1.72, 5.25, 25.52], [-1.54, 2.57, 25.55], [-2.87, 1.33, 26.15], [-0.48, 3.99, 26.31], [-3.91, 2.74, 26.99], [-4.08, 0.03, 27.01], [-2.01, 1.21, 27.91], [-1.33, 3.88, 28.05], [-2.45, -0.31, 29.03], [-1.16, 0.14, 30.26], [-2.92, 6.21, 7.03], [-4.41, 6.67, 7.91], [-3.73, 8.05, 9.14], [-4.26, -0.07, 9.29], [-1.68, 6.61, 10.11], [-1.61, 9.28, 10.15], [-2.85, 7.99, 10.82], [-0.53, -0.09, 10.97], [-3.95, -1.39, 11.64], [-4.0, 6.67, 11.67], [-1.89, 7.91, 12.48], [-1.36, -0.13, 12.66], [-2.33, 6.62, 13.84], [-0.69, 6.94, 14.68], [-3.03, 8.34, 14.78], [-4.67, -2.08, 15.61], [-3.7, -0.7, 16.79], [-4.24, 7.38, 16.98], [-1.62, 8.67, 17.78], [-1.63, 5.99, 17.81], [-2.85, -0.71, 18.45], [-0.5, 7.31, 18.64], [-3.97, 5.99, 19.27], [-3.96, -2.06, 19.31], [-1.9, -0.78, 20.11], [-1.36, 7.31, 20.29], [-2.33, 8.69, 21.47], [-0.69, 9.0, 22.31], [-3.03, -0.33, 22.4], [-4.67, -0.02, 23.24], [-3.74, 6.74, 24.5], [-4.25, -1.3, 24.63], [-1.72, -0.11, 25.49], [-1.56, 7.93, 25.51], [-2.89, 6.69, 26.16], [-0.51, 9.34, 26.28], [-3.91, 8.12, 27.0], [-4.09, 5.38, 27.03], [-2.02, 6.6, 27.9], [-1.37, 9.22, 27.99], [-2.36, 5.13, 29.1], [-1.06, 5.73, 30.25], [-7.6, 6.21, 7.03], [-9.09, -4.07, 7.91], [-8.41, -2.69, 9.14], [-8.94, -0.07, 9.29], [-6.36, 6.61, 10.11], [-6.29, -1.46, 10.15], [-7.53, -2.75, 10.82], [-5.21, -0.09, 10.97], [-8.63, -1.39, 11.64], [-8.69, -4.07, 11.67], [-6.57, -2.83, 12.48], [-6.04, -0.13, 12.66], [-7.01, 6.62, 13.84], [-5.37, 6.94, 14.68], [-7.71, -2.4, 14.78], [-9.35, -2.08, 15.61], [-8.38, -0.7, 16.79], [-8.92, -3.36, 16.98], [-6.3, -2.07, 17.78], [-6.31, 5.99, 17.81], [-7.53, -0.71, 18.45], [-5.19, 7.31, 18.64], [-8.65, -4.75, 19.27], [-8.64, -2.06, 19.31], [-6.58, -0.78, 20.11], [-6.04, -3.43, 20.29], [-7.01, -2.05, 21.47], [-5.37, -1.74, 22.31], [-7.71, -0.33, 22.4], [-9.35, -0.02, 23.24], [-8.42, -4.01, 24.52], [-8.91, -1.29, 24.64], [-6.42, -0.12, 25.5], [-6.25, -2.81, 25.56], [-7.58, -4.07, 26.19], [-5.2, -1.4, 26.3], [-8.57, -2.63, 27.02], [-8.75, 5.37, 27.07], [-6.61, 6.63, 27.91], [-6.01, -1.42, 28.09], [-6.81, 5.19, 29.17], [-5.24, 5.49, 30.07], [-7.6, 0.84, 7.03], [-9.09, 1.3, 7.91], [-8.41, 2.68, 9.14], [-8.94, 5.3, 9.29], [-6.36, 1.24, 10.11], [-6.29, 3.91, 10.15], [-7.53, 2.62, 10.82], [-5.21, 5.28, 10.97], [-8.63, 3.98, 11.64], [-8.69, 1.3, 11.67], [-6.57, 2.54, 12.48], [-6.04, 5.24, 12.66], [-7.01, 1.25, 13.84], [-5.37, 1.57, 14.68], [-7.71, 2.97, 14.78], [-9.35, 3.29, 15.61], [-8.38, 4.67, 16.79], [-8.92, 2.01, 16.98], [-6.3, 3.3, 17.78], [-6.31, 0.62, 17.81], [-7.53, 4.66, 18.45], [-5.19, 1.94, 18.64], [-8.65, 0.62, 19.27], [-8.64, 3.31, 19.31], [-6.58, 4.59, 20.11], [-6.04, 1.94, 20.29], [-7.01, 3.32, 21.47], [-5.37, 3.63, 22.31], [-7.71, 5.04, 22.4], [-9.35, 5.35, 23.24], [-8.42, 1.37, 24.49], [-8.91, 4.07, 24.63], [-6.41, 5.26, 25.5], [-6.25, 2.56, 25.49], [-7.57, 1.31, 26.15], [-5.2, 3.96, 26.27], [-8.59, 2.73, 26.99], [-8.73, 0.03, 27.07], [-6.58, 1.32, 27.84], [-6.12, 3.86, 27.97], [-6.64, 0.01, 29.23], [-5.08, 0.64, 29.99], [-5.86, 6.62, 46.73], [-6.91, 4.83, 46.36], [-6.91, 4.84, 44.19], [-4.83, 4.85, 43.41], [-5.85, 6.64, 41.11], [-4.8, 4.85, 41.1], [-4.81, 4.85, 38.78], [-6.88, 4.85, 37.99], [-6.86, 4.82, 35.92], [-5.84, 6.63, 35.14], [-4.85, 4.9, 31.93], [-5.8, 6.64, 32.93], [-5.86, -0.54, 46.73], [-6.91, -2.33, 46.36], [-6.91, -2.32, 44.19], [-4.83, -2.32, 43.41], [-5.85, -0.52, 41.11], [-4.8, -2.31, 41.1], [-4.81, -2.31, 38.78], [-6.88, -2.32, 37.99], [-6.91, -2.32, 35.92], [-5.84, -0.54, 35.11], [-4.64, -2.32, 32.68], [-5.8, -0.54, 32.89], [-5.86, 3.04, 46.73], [-6.91, 1.25, 46.36], [-6.91, 1.26, 44.19], [-4.83, 1.26, 43.41], [-5.85, 3.06, 41.11], [-4.8, 1.27, 41.1], [-4.81, 1.27, 38.78], [-6.88, 1.27, 37.99], [-6.87, 1.27, 35.91], [-5.82, 3.04, 35.04], [-4.82, 1.2, 31.89], [-5.68, 3.04, 32.79], [-2.74, 8.41, 46.73], [-3.79, 6.62, 46.36], [-3.79, 6.63, 44.19], [-1.71, 6.64, 43.41], [-2.73, 8.43, 41.11], [-1.68, 6.64, 41.1], [-1.69, 6.64, 38.78], [-3.76, 6.64, 37.99], [-3.76, 6.64, 35.92], [-2.7, 8.41, 35.06], [-1.63, 6.6, 31.91], [-2.51, 8.38, 32.82], [-2.74, 1.25, 46.73], [-3.79, -0.54, 46.36], [-3.79, -0.53, 44.19], [-1.71, -0.53, 43.41], [-2.73, 1.27, 41.11], [-1.68, -0.52, 41.1], [-1.69, -0.52, 38.78], [-3.76, -0.52, 37.99], [-3.76, -0.56, 35.91], [-2.73, 1.24, 35.08], [-1.62, -0.52, 32.05], [-2.84, 1.15, 32.86], [-2.74, 4.83, 46.73], [-3.79, 3.04, 46.36], [-3.79, 3.05, 44.19], [-1.71, 3.06, 43.41], [-2.73, 4.85, 41.11], [-1.68, 3.06, 41.1], [-1.69, 3.06, 38.78], [-3.76, 3.06, 37.99], [-3.76, 3.05, 35.91], [-2.73, 4.85, 35.06], [-1.87, 3.05, 32.67], [-2.85, 4.95, 32.84], [-8.98, 4.83, 46.73], [-0.67, 8.41, 46.36], [-0.67, 8.42, 44.19], [-7.95, 3.06, 43.41], [-8.97, 4.85, 41.11], [-7.92, 3.06, 41.1], [-7.93, 3.06, 38.78], [-0.64, 8.43, 37.99], [-0.63, 8.42, 35.92], [-8.94, 4.84, 35.12], [-7.8, 3.05, 32.65], [-8.95, 4.83, 32.91], [-8.98, -2.33, 46.73], [-0.67, 1.25, 46.36], [-0.67, 1.26, 44.19], [-7.95, -4.11, 43.41], [-8.97, -2.31, 41.11], [-7.92, -4.1, 41.1], [-7.93, -4.1, 38.78], [-0.64, 1.27, 37.99], [-0.66, 1.25, 35.91], [-8.99, -2.32, 35.05], [-7.9, -4.08, 32.65], [-9.08, -2.31, 32.79], [-8.98, 1.25, 46.73], [-0.67, 4.83, 46.36], [-0.67, 4.84, 44.19], [-7.95, -0.53, 43.41], [-8.97, 1.27, 41.11], [-7.92, -0.52, 41.1], [-7.93, -0.52, 38.78], [-0.64, 4.85, 37.99], [-0.66, 4.85, 35.91], [-8.95, 1.26, 35.1], [-7.91, -0.53, 32.61], [-8.98, 1.29, 32.88]], "relaxed_positions_A": [[-2.92, 0.84, 7.03], [-4.41, 1.3, 7.91], [-3.73, 2.68, 9.14], [-4.26, 5.3, 9.29], [-1.68, 1.24, 10.11], [-1.61, 3.91, 10.15], [-2.85, 2.62, 10.82], [-0.53, 5.28, 10.97], [-3.95, 3.98, 11.64], [-4.0, 1.3, 11.67], [-1.89, 2.54, 12.48], [-1.36, 5.24, 12.66], [-2.33, 1.25, 13.84], [-0.69, 1.57, 14.68], [-3.03, 2.97, 14.78], [-4.67, 3.29, 15.61], [-3.7, 4.67, 16.79], [-4.24, 2.01, 16.98], [-1.62, 3.3, 17.78], [-1.63, 0.62, 17.81], [-2.85, 4.66, 18.45], [-0.5, 1.94, 18.64], [-3.97, 0.62, 19.27], [-3.96, 3.31, 19.31], [-1.9, 4.59, 20.11], [-1.36, 1.94, 20.29], [-2.33, 3.32, 21.47], [-0.69, 3.63, 22.31], [-3.03, 5.04, 22.4], [-4.67, 5.35, 23.24], [-3.73, 1.35, 24.46], [-4.26, 4.06, 24.6], [-1.67, 5.32, 25.5], [-1.64, 2.65, 25.51], [-2.88, 1.34, 26.13], [-0.5, 3.99, 26.3], [-4.0, 2.68, 26.95], [-4.03, -0.01, 26.96], [-2.01, 1.25, 27.88], [-1.36, 3.92, 28.02], [-2.4, -0.24, 29.05], [-1.04, 0.18, 30.19], [-2.92, 6.21, 7.03], [-4.41, 6.67, 7.91], [-3.73, 8.05, 9.14], [-4.26, -0.07, 9.29], [-1.68, 6.61, 10.11], [-1.61, 9.28, 10.15], [-2.85, 7.99, 10.82], [-0.53, -0.09, 10.97], [-3.95, -1.39, 11.64], [-4.0, 6.67, 11.67], [-1.89, 7.91, 12.48], [-1.36, -0.13, 12.66], [-2.33, 6.62, 13.84], [-0.69, 6.94, 14.68], [-3.03, 8.34, 14.78], [-4.67, -2.08, 15.61], [-3.7, -0.7, 16.79], [-4.24, 7.38, 16.98], [-1.62, 8.67, 17.78], [-1.63, 5.99, 17.81], [-2.85, -0.71, 18.45], [-0.5, 7.31, 18.64], [-3.97, 5.99, 19.27], [-3.96, -2.06, 19.31], [-1.9, -0.78, 20.11], [-1.36, 7.31, 20.29], [-2.33, 8.69, 21.47], [-0.69, 9.0, 22.31], [-3.03, -0.33, 22.4], [-4.67, -0.02, 23.24], [-3.75, 6.71, 24.47], [-4.28, -1.31, 24.61], [-1.67, -0.05, 25.47], [-1.66, 8.0, 25.49], [-2.9, 6.69, 26.15], [-0.53, 9.34, 26.27], [-4.0, 8.05, 26.96], [-4.06, 5.34, 26.98], [-2.02, 6.62, 27.88], [-1.42, 9.26, 27.95], [-2.32, 5.18, 29.12], [-0.97, 5.78, 30.19], [-7.6, 6.21, 7.03], [-9.09, -4.07, 7.91], [-8.41, -2.69, 9.14], [-8.94, -0.07, 9.29], [-6.36, 6.61, 10.11], [-6.29, -1.46, 10.15], [-7.53, -2.75, 10.82], [-5.21, -0.09, 10.97], [-8.63, -1.39, 11.64], [-8.69, -4.07, 11.67], [-6.57, -2.83, 12.48], [-6.04, -0.13, 12.66], [-7.01, 6.62, 13.84], [-5.37, 6.94, 14.68], [-7.71, -2.4, 14.78], [-9.35, -2.08, 15.61], [-8.38, -0.7, 16.79], [-8.92, -3.36, 16.98], [-6.3, -2.07, 17.78], [-6.31, 5.99, 17.81], [-7.53, -0.71, 18.45], [-5.19, 7.31, 18.64], [-8.65, -4.75, 19.27], [-8.64, -2.06, 19.31], [-6.58, -0.78, 20.11], [-6.04, -3.43, 20.29], [-7.01, -2.05, 21.47], [-5.37, -1.74, 22.31], [-7.71, -0.33, 22.4], [-9.35, -0.02, 23.24], [-8.43, -4.03, 24.49], [-8.94, -1.3, 24.61], [-6.37, -0.05, 25.47], [-6.35, -2.74, 25.53], [-7.58, -4.07, 26.17], [-5.22, -1.39, 26.28], [-8.67, -2.7, 26.98], [-8.71, 5.33, 27.02], [-6.62, 6.65, 27.89], [-6.04, -1.38, 28.06], [-6.79, 5.24, 29.17], [-5.2, 5.52, 30.0], [-7.6, 0.84, 7.03], [-9.09, 1.3, 7.91], [-8.41, 2.68, 9.14], [-8.94, 5.3, 9.29], [-6.36, 1.24, 10.11], [-6.29, 3.91, 10.15], [-7.53, 2.62, 10.82], [-5.21, 5.28, 10.97], [-8.63, 3.98, 11.64], [-8.69, 1.3, 11.67], [-6.57, 2.54, 12.48], [-6.04, 5.24, 12.66], [-7.01, 1.25, 13.84], [-5.37, 1.57, 14.68], [-7.71, 2.97, 14.78], [-9.35, 3.29, 15.61], [-8.38, 4.67, 16.79], [-8.92, 2.01, 16.98], [-6.3, 3.3, 17.78], [-6.31, 0.62, 17.81], [-7.53, 4.66, 18.45], [-5.19, 1.94, 18.64], [-8.65, 0.62, 19.27], [-8.64, 3.31, 19.31], [-6.58, 4.59, 20.11], [-6.04, 1.94, 20.29], [-7.01, 3.32, 21.47], [-5.37, 3.63, 22.31], [-7.71, 5.04, 22.4], [-9.35, 5.35, 23.24], [-8.43, 1.35, 24.46], [-8.94, 4.06, 24.6], [-6.36, 5.32, 25.47], [-6.34, 2.63, 25.46], [-7.58, 1.32, 26.13], [-5.22, 3.97, 26.25], [-8.68, 2.67, 26.95], [-8.69, -0.02, 27.02], [-6.61, 1.34, 27.82], [-6.16, 3.91, 27.93], [-6.66, 0.04, 29.21], [-5.1, 0.67, 29.93], [-5.85, 6.61, 46.7], [-6.9, 4.81, 46.33], [-6.89, 4.83, 44.16], [-4.82, 4.83, 43.38], [-5.83, 6.63, 41.08], [-4.79, 4.83, 41.07], [-4.8, 4.83, 38.75], [-6.87, 4.83, 37.96], [-6.86, 4.81, 35.88], [-5.83, 6.62, 35.1], [-4.81, 4.93, 31.91], [-5.78, 6.67, 32.88], [-5.85, -0.55, 46.7], [-6.9, -2.35, 46.33], [-6.89, -2.33, 44.16], [-4.82, -2.33, 43.38], [-5.83, -0.54, 41.08], [-4.79, -2.33, 41.07], [-4.8, -2.33, 38.75], [-6.87, -2.33, 37.96], [-6.89, -2.33, 35.88], [-5.83, -0.53, 35.07], [-4.57, -2.31, 32.69], [-5.77, -0.55, 32.83], [-5.85, 3.03, 46.7], [-6.9, 1.23, 46.33], [-6.89, 1.25, 44.16], [-4.82, 1.25, 43.38], [-5.83, 3.04, 41.08], [-4.79, 1.25, 41.07], [-4.8, 1.25, 38.75], [-6.87, 1.25, 37.96], [-6.86, 1.27, 35.88], [-5.79, 3.04, 34.99], [-4.78, 1.2, 31.87], [-5.63, 3.05, 32.74], [-2.73, 8.4, 46.7], [-3.78, 6.6, 46.33], [-3.77, 6.62, 44.16], [-1.7, 6.62, 43.38], [-2.71, 8.42, 41.08], [-1.67, 6.62, 41.07], [-1.68, 6.62, 38.75], [-3.75, 6.62, 37.96], [-3.76, 6.63, 35.89], [-2.69, 8.41, 35.02], [-1.58, 6.6, 31.89], [-2.44, 8.39, 32.79], [-2.73, 1.24, 46.7], [-3.78, -0.56, 46.33], [-3.77, -0.54, 44.16], [-1.7, -0.54, 43.38], [-2.71, 1.25, 41.08], [-1.67, -0.54, 41.07], [-1.68, -0.54, 38.75], [-3.75, -0.54, 37.96], [-3.76, -0.56, 35.88], [-2.73, 1.24, 35.04], [-1.57, -0.51, 32.0], [-2.78, 1.14, 32.82], [-2.73, 4.82, 46.7], [-3.78, 3.02, 46.33], [-3.77, 3.04, 44.16], [-1.7, 3.04, 43.38], [-2.71, 4.84, 41.08], [-1.67, 3.04, 41.07], [-1.68, 3.04, 38.75], [-3.75, 3.04, 37.96], [-3.74, 3.05, 35.87], [-2.72, 4.85, 35.03], [-1.87, 3.06, 32.67], [-2.8, 4.98, 32.8], [-8.97, 4.82, 46.7], [-0.66, 8.39, 46.33], [-0.65, 8.41, 44.16], [-7.94, 3.04, 43.38], [-8.95, 4.84, 41.08], [-7.91, 3.04, 41.07], [-7.92, 3.04, 38.75], [-0.63, 8.41, 37.96], [-0.63, 8.41, 35.89], [-8.94, 4.83, 35.11], [-7.74, 3.06, 32.67], [-8.93, 4.83, 32.9], [-8.97, -2.34, 46.7], [-0.66, 1.23, 46.33], [-0.65, 1.25, 44.16], [-7.94, -4.12, 43.38], [-8.95, -2.33, 41.08], [-7.91, -4.12, 41.07], [-7.92, -4.12, 38.75], [-0.63, 1.25, 37.96], [-0.65, 1.25, 35.88], [-8.96, -2.33, 35.01], [-7.88, -4.07, 32.69], [-9.07, -2.31, 32.74], [-8.97, 1.24, 46.7], [-0.66, 4.81, 46.33], [-0.65, 4.83, 44.16], [-7.94, -0.54, 43.38], [-8.95, 1.25, 41.08], [-7.91, -0.54, 41.07], [-7.92, -0.54, 38.75], [-0.63, 4.83, 37.96], [-0.64, 4.83, 35.88], [-8.94, 1.25, 35.08], [-7.89, -0.53, 32.73], [-8.95, 1.31, 32.86]], "largest_force_eV_per_A": 0.025}, "notes_on_the_results": {"warnings": ["Te₂O₅'s bare levels, and so the dipole, are those of its partly filled plane, and may be far from a real surface's. So may the line-up, where the crystals hardly bond.", "The Fermi level has reached r²SCAN's own conduction band, whose carriers hold it back, so the barriers are less sure. The edges are read just behind the relaxed atoms.", "The comparison with measurements ranked the pairs of endings by their works of separation less the learned potential's costs of cutting their faces, and wasn't repeated with this ranking."], "why_null": "Values of other_endings that aren't known to be sound are left out."}, "run_times": ["structure search with the learned potential PET-MAD and D3 (276 atoms): 1,270 s on 16 vCPUs (AMD EPYC).", "r²SCAN+rVV10 potentials and edges of a bulk crystal in our DFT code (14 atoms): 13 s on 16 vCPUs (AMD EPYC).", "HSE06 band edges of a bulk crystal in our DFT code (14 atoms): 17 s on 16 vCPUs (AMD EPYC).", "r²SCAN+rVV10 relaxation of a slab in our DFT code, 5 runs (108 to 276 atoms): 81 to 3,141 s each on 16 vCPUs (AMD EPYC, Intel Xeon).", "r²SCAN+rVV10 single point of a slab in our DFT code, 2 runs (276 atoms): 815 to 1,117 s each on 60 vCPUs (AMD EPYC, Intel Xeon).", "r²SCAN+rVV10 single point of a slab in our DFT code, 3 runs (108 to 168 atoms): 197 to 540 s each on 16 vCPUs (AMD EPYC, Intel Xeon).", "r²SCAN+rVV10 single points of two or three slabs that differ in their far faces, for the ranking, in our DFT code (12 to 24 atoms): 188 s on 16 vCPUs (Intel Xeon).", "HSE06 band edges of Te₂O₅, at listed points and over the zone, in our DFT code (14 atoms): 19 s on 16 vCPUs (AMD EPYC)."]}